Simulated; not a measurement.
{"material": "P6₃/mcm Ti₅Si₃(10-10) on Cmc2₁ Si₂N₂O(110)", "family": "metals on semiconductors and insulators", "design": {"substrate": "Si2N2O", "film": "Ti5Si3", "fit": 1}, "method": "One abrupt interface between two stoichiometric slabs in vacuum, at 0 K, with the film strained to the substrate. Indices are on the axes of each space group's standard setting. Each crystal was relaxed beforehand in r²SCAN+rVV10 in VASP. The learned potential PET-MAD ranked its faces and endings, and with D3 chose the arrangement, and but for magnetic metals and some other magnets set the film's thinning and inner displacements and each slab's far face, which DFT holds as they are. r²SCAN+rVV10 in our DFT code (PAW, 480 eV, dipole correction) relaxed up to 6 Å on each side of the interface, and the same atoms of each slab alone, for up to three pairs of endings. The values are those of the pair with the highest work of separation less the cost of its two cuts, which is the potential's less what the bare slabs gain in DFT. Band edges are those of the unstrained bulk crystals in HSE06, plus any spin–orbit shift from r²SCAN in VASP, lined up by the atoms' potentials in each slab's middle, and followed to the interface along any field there.", "check_against_measurements": {"summary": "The barriers were compared with published measurements on 249 pairs, whatever face was measured and with a pair's two barriers related by its measured gap, and were 0.45 eV off for electrons and 0.53 for holes (root mean square), with the largest misses on wide gaps. Their differences between two substrates under one metal beat predicting none, though for electrons only narrowly without the gaps of over 5 eV, but those between two metals on one substrate didn't: they were 0.44 eV off against 0.38, though 70% of those measured at 0.2 eV or more had the right sign. The works were compared with those of 62 pairs, mostly from liquid drops on ceramics or glass and then raised by 28% (the median by which the solid metals' calculated surface energies exceed their liquids' measured surface tensions), and were 0.76 J/m² too high on average, most of all on nitrides, SiC and diamond, and their differences were worse than predicting none (1.04 against 0.54 J/m²). The dipole is unchecked. Where two metals' barriers were calculated to differ by 0.65 eV or more, the measured difference was typically a third of that, so a ranking of metals is the calculation's, and may not hold in real contacts. The 25 electron barriers that were calculated at 0.6 eV or less, with 1.5 eV or more for holes, were 0.5 eV too low on average. About a fifth of the library was added after this comparison: most of its magnets, ordered alloys and semimetals, every crystal of over 24 atoms, and those with Pr, Nd or a noble gas. Eleven electron barriers with those metals, seven of them Cr's, were then 0.77 eV off, or 0.43 without Cr on BN, which was 2.2 eV too low. Three more were stopped unfinished.", "properties": {"electron barrier": {"bar": "missed, with an error in a change of substrate of 0.63 eV, against a bar of 0.40 and 1.31 for predicting no change", "least_change_taken_as_resolved": "0.65 eV"}, "hole barrier": {"bar": "missed, with an error in a change of substrate of 0.80 eV, against a bar of 0.40 and 1.71 for predicting no change", "least_change_taken_as_resolved": "0.8 eV"}}, "failed": {"a barrier's change between two metals on one substrate": "an error of 0.44 eV, against a bar of 0.40 and 0.38 for predicting no change", "work of separation": "an error in a change of 1.04 J/m², against a bar of 0.45 and 0.54 for predicting no change"}}, "known_limit": "Against measurements of liquid metals on crystals with a gap, this method's works of separation did worse than predicting no change. They are those of ideal, clean faces, and can be many times the measured ones, above all on diamond, SiC and nitrides.", "warnings": ["Nothing tests how far the two crystals would react in time, or whether this interface could be grown. Other faces, endings or oxygen contents can give very different values."], "substrate": {"formula": "Si2N2O", "space_group": "Cmc2_1", "lattice_lengths_A": [8.874, 5.489, 4.849], "face": "(110)", "cells_in_the_ending": 1, "outer_planes_before_relaxing": "SiN, O at 0.6 Å, N at 1.2 Å, Si₂ at 1.6 Å", "on_the_relaxed_bare_face": "each element's outermost atom lies at a depth of 0.0 Å for N, 0.4 Å for Si and 0.5 Å for O", "hse06_gap_eV": 6.65, "r2scan_rvv10_gap_without_spin_orbit_coupling_eV": 5.54, "spin_orbit_coupling_included": false, "bare_ionisation_energy_eV": 7.83, "bare_electron_affinity_eV": 1.18}, "film": {"formula": "Ti5Si3", "space_group": "P6_3/mcm", "lattice_lengths_A": [7.44, 7.44, 5.104], "face": "(10-10)", "cells_in_the_ending": 1, "outer_planes_before_relaxing": "Ti₂, Ti₂ at 0.5 Å, Si₂ at 0.9 Å, Si₂ at 2.3 Å", "on_the_relaxed_bare_face": "each element's outermost atom lies at a depth of 0.0 Å for Ti and 0.5 Å for Si", "note": "The lattice lengths are the unstrained crystal's, and the bare levels the strained film's.", "bare_work_function_eV": 3.61}, "fit": "2 cells of Ti₅Si₃(10-10) on 3 of Si₂N₂O(110), with [0001] along [1-10], in 75.9 Å² and 184 atoms; the film is strained by +2.2% and −2.2% in the plane and +0.5% along its normal", "values": {"electron_barrier_eV": 2.97, "hole_barrier_eV": 3.68, "work_of_separation_J_per_m2": 2.89, "shortest_distance_across_A": 2.12, "interface_dipole_eV": -0.54}, "standard_errors": {}, "definitions": {"electron_barrier_eV": "The substrate's conduction edge less the Fermi level.", "hole_barrier_eV": "The Fermi level less the substrate's valence edge.", "work_of_separation_J_per_m2": "The energy to part the interface into two relaxed slabs, with the film still strained.", "shortest_distance_across_A": "The shortest distance between an atom of the substrate and one of the film.", "interface_dipole_eV": "How far joining raises the film's levels against the substrate's, from where a common vacuum level puts them."}, "search": ["the learned potential PET-MAD, with D3's dispersion, relaxed 48 placings of 3 pairs of endings, and has a work of separation of 2.86 J/m² for this one", "Si₂N₂O ends, before relaxing and in one cell of its face, in SiN, O at 0.6 Å, N at 1.2 Å, Si₂ at 1.6 Å", "Ti₅Si₃ ends, before relaxing and in one cell of its face, in Ti₂, Ti₂ at 0.5 Å, Si₂ at 0.9 Å, Si₂ at 2.3 Å"], "other_endings": ["in the same DFT with Ti₅Si₃ ending in Si₂, Ti₂ at 0.4 Å, Ti₂ at 0.9 Å, Ti₂Si₂ at 2.5 Å, which ranks 0.83 J/m² behind: electron barrier 4.08 eV, hole barrier 2.57 eV, dipole −0.57 eV and work of separation 2.07 J/m², with a bare work function of 4.68 eV for Ti₅Si₃ and Si–N nearest across (its joined cell's furthest atom, of Ti, moved 0.92 Å)", "in the same DFT with Ti₅Si₃ ending in Ti₂Si₂, Ti₂ at 1.6 Å, Ti₂ at 2.1 Å, Si₂ at 2.5 Å, which ranks 0.89 J/m² behind: electron barrier 3.60 eV, hole barrier 3.05 eV, dipole −0.77 eV and work of separation 2.02 J/m², with a bare work function of 4.01 eV for Ti₅Si₃ and Si–N nearest across (its joined cell's furthest atom, of Ti, moved 0.76 Å)"], "bonding": "shortest distance across 2.12 Å (Ti–N, the film's atom first); contacts within 1.17 times their covalent radii and 0.7 Å of both atoms' shortest: Ti–N 7.9 per nm² at 2.12–2.58 Å, Ti–O 2.6 per nm² at 2.23–2.38 Å, Ti–Si 9.2 per nm² at 2.39–3.06 Å", "structure": {"cell_A": [[0.0, 5.217, 0.0], [-14.547, 0.0, 0.0], [0.0, 0.0, 43.2]], "symbols": "N Si O N Si Si N O Si N N Si O N Si Si N O Si N N Si O N Si Si N O Si N N Si O N Si Si N O Si N N Si O N Si Si N O Si N N Si O N Si Si N O Si N N Si O N Si Si N O Si N N Si O N Si Si N O Si N N Si O N Si Si N O Si N N Si O N Si Si N O Si N N Si O N Si Si N O Si N N Si O N Si Si N O Si N Ti Ti Si Si Ti Ti Ti Ti Si Si Si Si Ti Ti Ti Ti Ti Ti Si Si Ti Ti Ti Ti Si Si Si Si Ti Ti Ti Ti Ti Ti Si Si Ti Ti Ti Ti Si Si Si Si Ti Ti Ti Ti Ti Ti Si Si Ti Ti Ti Ti Si Si Si Si Ti Ti Ti Ti", "substrate_atoms": 120, "positions_from_the_learned_potential_A": [[-8.97, 2.26, 6.66], [-7.47, 2.62, 7.07], [-6.88, 4.1, 7.18], [-6.52, 1.46, 7.81], [-4.82, 1.68, 8.06], [-7.27, 0.01, 8.34], [-8.95, 0.19, 8.62], [-9.48, 2.77, 9.29], [-4.85, 4.31, 9.74], [-6.53, 4.71, 9.8], [-8.95, 4.51, 11.28], [-7.28, 4.88, 11.34], [-7.02, 1.17, 11.87], [-6.52, 3.77, 12.43], [-4.85, 4.01, 12.75], [-7.27, 2.33, 12.99], [-8.95, 2.56, 13.3], [-9.44, 5.16, 13.86], [-4.85, 1.45, 14.4], [-6.52, 1.84, 14.47], [-8.95, 1.61, 15.94], [-7.27, 1.99, 16.01], [-7.02, 3.5, 16.54], [-6.52, 0.89, 17.1], [-4.85, 1.12, 17.42], [-7.27, 4.66, 17.66], [-8.95, 4.89, 17.97], [-9.44, 2.27, 18.53], [-4.84, 3.78, 19.07], [-6.51, 4.15, 19.11], [-8.95, 3.94, 20.57], [-7.27, 4.29, 20.64], [-6.88, 0.54, 21.21], [-6.53, 3.17, 21.71], [-4.9, 3.54, 22.13], [-7.31, 1.72, 22.23], [-9.02, 1.74, 22.3], [-9.23, 4.29, 23.18], [-5.1, 1.15, 23.88], [-6.78, 1.51, 23.83], [-4.12, 2.26, 6.66], [-2.62, 2.62, 7.07], [-2.03, 4.1, 7.18], [-1.67, 1.46, 7.81], [-14.52, 1.68, 8.06], [-2.42, 0.01, 8.34], [-4.1, 0.19, 8.62], [-4.63, 2.77, 9.29], [-0.0, 4.31, 9.74], [-1.68, 4.71, 9.8], [-4.1, 4.51, 11.28], [-2.43, 4.88, 11.34], [-2.17, 1.17, 11.87], [-1.68, 3.77, 12.43], [-0.0, 4.01, 12.75], [-2.43, 2.33, 12.99], [-4.1, 2.56, 13.3], [-4.59, 5.16, 13.86], [-0.0, 1.45, 14.4], [-1.68, 1.84, 14.47], [-4.1, 1.61, 15.94], [-2.43, 1.99, 16.01], [-2.17, 3.5, 16.54], [-1.68, 0.89, 17.1], [-0.0, 1.12, 17.42], [-2.43, 4.66, 17.66], [-4.1, 4.89, 17.97], [-4.59, 2.27, 18.53], [-0.0, 3.79, 19.06], [-1.67, 4.23, 19.18], [-4.11, 3.93, 20.65], [-2.43, 4.27, 20.74], [-2.28, 0.44, 21.59], [-1.65, 3.05, 21.68], [-14.53, 3.24, 22.0], [-2.38, 1.76, 22.54], [-4.05, 2.2, 22.92], [-4.89, 4.76, 23.25], [-14.43, 0.75, 23.71], [-1.44, 1.58, 24.01], [-13.82, 2.26, 6.66], [-12.32, 2.62, 7.07], [-11.73, 4.1, 7.18], [-11.37, 1.46, 7.81], [-9.67, 1.68, 8.06], [-12.12, 0.01, 8.34], [-13.8, 0.19, 8.62], [-14.33, 2.77, 9.29], [-9.7, 4.31, 9.74], [-11.38, 4.71, 9.8], [-13.8, 4.51, 11.28], [-12.13, 4.88, 11.34], [-11.87, 1.17, 11.87], [-11.37, 3.77, 12.43], [-9.7, 4.01, 12.75], [-12.12, 2.33, 12.99], [-13.8, 2.56, 13.3], [-14.29, 5.16, 13.86], [-9.7, 1.45, 14.4], [-11.37, 1.84, 14.47], [-13.8, 1.61, 15.94], [-12.12, 1.99, 16.01], [-11.87, 3.5, 16.54], [-11.37, 0.89, 17.1], [-9.7, 1.12, 17.42], [-12.12, 4.66, 17.66], [-13.8, 4.89, 17.97], [-14.29, 2.27, 18.53], [-9.7, 3.78, 19.03], [-11.38, 4.11, 19.11], [-13.79, 3.89, 20.61], [-12.1, 4.24, 20.66], [-11.81, 0.55, 21.12], [-11.38, 3.15, 21.79], [-9.68, 3.28, 21.96], [-12.04, 1.62, 22.3], [-13.74, 1.8, 22.51], [-14.4, 4.33, 23.26], [-9.56, 0.65, 23.59], [-11.28, 0.99, 23.72], [-13.16, 2.08, 36.42], [-2.23, 4.69, 36.42], [-1.2, 2.08, 36.54], [-14.2, 4.68, 36.54], [-3.13, 2.07, 34.94], [-12.27, 4.68, 34.94], [-0.43, 3.38, 34.39], [-0.43, 0.77, 34.39], [-2.65, 4.68, 33.98], [-12.75, 2.08, 33.98], [-1.85, 2.08, 32.61], [-13.55, 4.68, 32.61], [-4.06, 3.38, 32.2], [-4.06, 0.77, 32.2], [-1.35, 4.69, 31.71], [-14.05, 2.07, 31.71], [-2.21, 2.1, 30.1], [-13.2, 4.68, 30.07], [-12.09, 2.06, 30.08], [-3.31, 4.69, 30.11], [-14.08, 2.1, 28.54], [-1.33, 4.74, 28.55], [-11.33, 3.42, 27.98], [-11.39, 0.81, 27.88], [-13.58, 4.6, 27.52], [-1.85, 2.26, 27.58], [-12.87, 2.31, 26.22], [-2.6, 4.54, 26.23], [-0.47, 3.44, 25.42], [-0.51, 0.85, 26.01], [-12.34, 4.99, 25.25], [-3.09, 1.96, 25.35], [-5.89, 2.08, 36.42], [-9.51, 4.69, 36.42], [-8.48, 2.08, 36.54], [-6.92, 4.68, 36.54], [-10.4, 2.07, 34.94], [-5.0, 4.68, 34.94], [-7.7, 3.38, 34.39], [-7.7, 0.77, 34.39], [-9.93, 4.68, 33.98], [-5.47, 2.08, 33.98], [-9.13, 2.08, 32.61], [-6.27, 4.68, 32.61], [-11.34, 3.38, 32.2], [-11.34, 0.77, 32.2], [-8.63, 4.69, 31.71], [-6.77, 2.07, 31.71], [-9.45, 2.1, 30.07], [-5.96, 4.65, 30.07], [-4.84, 2.03, 30.09], [-10.56, 4.73, 30.07], [-6.79, 2.03, 28.49], [-8.63, 4.69, 28.45], [-4.09, 3.35, 28.01], [-4.0, 0.73, 27.96], [-6.31, 4.64, 27.51], [-9.09, 2.1, 27.53], [-5.46, 2.03, 26.28], [-9.92, 4.63, 26.17], [-7.67, 3.3, 25.58], [-7.7, 0.76, 25.61], [-4.89, 4.48, 25.43], [-10.5, 2.06, 25.42]], "relaxed_positions_A": [[-8.97, 2.26, 6.66], [-7.47, 2.62, 7.07], [-6.88, 4.1, 7.18], [-6.52, 1.46, 7.81], [-4.82, 1.68, 8.06], [-7.27, 0.01, 8.34], [-8.95, 0.19, 8.62], [-9.48, 2.77, 9.29], [-4.85, 4.31, 9.74], [-6.53, 4.71, 9.8], [-8.95, 4.51, 11.28], [-7.28, 4.88, 11.34], [-7.02, 1.17, 11.87], [-6.52, 3.77, 12.43], [-4.85, 4.01, 12.75], [-7.27, 2.33, 12.99], [-8.95, 2.56, 13.3], [-9.44, 5.16, 13.86], [-4.85, 1.45, 14.4], [-6.52, 1.84, 14.47], [-8.95, 1.61, 15.94], [-7.27, 1.99, 16.01], [-7.02, 3.5, 16.54], [-6.52, 0.89, 17.1], [-4.85, 1.12, 17.42], [-7.27, 4.66, 17.66], [-8.95, 4.89, 17.97], [-9.44, 2.27, 18.53], [-4.85, 3.78, 19.08], [-6.52, 4.14, 19.11], [-8.95, 3.94, 20.56], [-7.27, 4.29, 20.64], [-6.9, 0.56, 21.16], [-6.54, 3.16, 21.73], [-4.9, 3.49, 22.13], [-7.32, 1.7, 22.24], [-9.02, 1.79, 22.33], [-9.25, 4.38, 23.15], [-5.05, 1.08, 23.87], [-6.75, 1.36, 23.8], [-4.12, 2.26, 6.66], [-2.62, 2.62, 7.07], [-2.03, 4.1, 7.18], [-1.67, 1.46, 7.81], [-14.52, 1.68, 8.06], [-2.42, 0.01, 8.34], [-4.1, 0.19, 8.62], [-4.63, 2.77, 9.29], [-0.0, 4.31, 9.74], [-1.68, 4.71, 9.8], [-4.1, 4.51, 11.28], [-2.43, 4.88, 11.34], [-2.17, 1.17, 11.87], [-1.68, 3.77, 12.43], [-0.0, 4.01, 12.75], [-2.43, 2.33, 12.99], [-4.1, 2.56, 13.3], [-4.59, 5.16, 13.86], [-0.0, 1.45, 14.4], [-1.68, 1.84, 14.47], [-4.1, 1.61, 15.94], [-2.43, 1.99, 16.01], [-2.17, 3.5, 16.54], [-1.68, 0.89, 17.1], [-0.0, 1.12, 17.42], [-2.43, 4.66, 17.66], [-4.1, 4.89, 17.97], [-4.59, 2.27, 18.53], [-0.01, 3.79, 19.07], [-1.68, 4.23, 19.17], [-4.12, 3.94, 20.65], [-2.43, 4.25, 20.74], [-2.23, 0.41, 21.6], [-1.66, 3.02, 21.66], [-14.54, 3.23, 22.0], [-2.38, 1.73, 22.54], [-4.06, 2.13, 22.85], [-4.83, 4.67, 23.29], [-14.43, 0.75, 23.73], [-1.46, 1.56, 24.04], [-13.82, 2.26, 6.66], [-12.32, 2.62, 7.07], [-11.73, 4.1, 7.18], [-11.37, 1.46, 7.81], [-9.67, 1.68, 8.06], [-12.12, 0.01, 8.34], [-13.8, 0.19, 8.62], [-14.33, 2.77, 9.29], [-9.7, 4.31, 9.74], [-11.38, 4.71, 9.8], [-13.8, 4.51, 11.28], [-12.13, 4.88, 11.34], [-11.87, 1.17, 11.87], [-11.37, 3.77, 12.43], [-9.7, 4.01, 12.75], [-12.12, 2.33, 12.99], [-13.8, 2.56, 13.3], [-14.29, 5.16, 13.86], [-9.7, 1.45, 14.4], [-11.37, 1.84, 14.47], [-13.8, 1.61, 15.94], [-12.12, 1.99, 16.01], [-11.87, 3.5, 16.54], [-11.37, 0.89, 17.1], [-9.7, 1.12, 17.42], [-12.12, 4.66, 17.66], [-13.8, 4.89, 17.97], [-14.29, 2.27, 18.53], [-9.71, 3.78, 19.04], [-11.38, 4.12, 19.12], [-13.79, 3.9, 20.61], [-12.11, 4.26, 20.67], [-11.79, 0.55, 21.15], [-11.38, 3.16, 21.8], [-9.68, 3.32, 21.99], [-12.05, 1.64, 22.33], [-13.75, 1.8, 22.52], [-14.46, 4.33, 23.26], [-9.59, 0.71, 23.62], [-11.31, 1.04, 23.78], [-13.13, 2.12, 36.54], [-2.2, 4.73, 36.54], [-1.17, 2.12, 36.66], [-14.16, 4.73, 36.66], [-3.09, 2.12, 35.06], [-12.24, 4.73, 35.06], [-0.39, 3.42, 34.51], [-0.39, 0.81, 34.51], [-2.62, 4.73, 34.1], [-12.71, 2.12, 34.1], [-1.82, 2.12, 32.73], [-13.51, 4.73, 32.73], [-4.03, 3.42, 32.32], [-4.03, 0.82, 32.32], [-1.32, 4.73, 31.82], [-14.01, 2.11, 31.82], [-2.16, 2.16, 30.19], [-13.18, 4.7, 30.17], [-12.07, 2.08, 30.18], [-3.27, 4.76, 30.2], [-14.04, 2.08, 28.62], [-1.3, 4.83, 28.62], [-11.3, 3.45, 28.08], [-11.35, 0.85, 27.96], [-13.56, 4.6, 27.6], [-1.81, 2.33, 27.66], [-12.84, 2.39, 26.3], [-2.55, 4.53, 26.31], [-0.43, 3.47, 25.42], [-0.47, 0.89, 26.05], [-12.3, 5.04, 25.36], [-3.06, 1.93, 25.44], [-5.85, 2.12, 36.54], [-9.47, 4.73, 36.54], [-8.44, 2.12, 36.66], [-6.89, 4.73, 36.66], [-10.37, 2.12, 35.06], [-4.96, 4.73, 35.06], [-7.66, 3.42, 34.51], [-7.67, 0.81, 34.51], [-9.89, 4.73, 34.1], [-5.44, 2.12, 34.1], [-9.09, 2.12, 32.73], [-6.24, 4.73, 32.73], [-11.3, 3.42, 32.32], [-11.3, 0.82, 32.32], [-8.59, 4.73, 31.82], [-6.74, 2.11, 31.82], [-9.43, 2.13, 30.17], [-5.91, 4.71, 30.17], [-4.8, 2.07, 30.2], [-10.53, 4.79, 30.18], [-6.76, 2.14, 28.61], [-8.59, 4.72, 28.56], [-4.07, 3.41, 28.1], [-3.96, 0.79, 28.02], [-6.27, 4.78, 27.62], [-9.06, 2.14, 27.63], [-5.43, 2.02, 26.33], [-9.86, 4.65, 26.25], [-7.61, 3.36, 25.78], [-7.69, 0.83, 25.62], [-4.85, 4.53, 25.51], [-10.46, 2.12, 25.5]], "largest_force_eV_per_A": 0.03}, "run_times": ["structure search with the learned potential PET-MAD and D3 (184 atoms): 824 s on 16 vCPUs (AMD EPYC).", "r²SCAN+rVV10 potentials and edges of a bulk crystal in our DFT code (10 atoms): 12 s on 16 vCPUs (AMD EPYC).", "HSE06 band edges of a bulk crystal in our DFT code (10 atoms): 7 s on 16 vCPUs (AMD EPYC).", "r²SCAN+rVV10 relaxation of a slab in our DFT code, 7 runs (64 to 184 atoms): 81 to 642 s each on 16 vCPUs (AMD EPYC, Intel Xeon).", "r²SCAN+rVV10 single point of a slab in our DFT code, 7 runs (64 to 184 atoms): 32 to 259 s each on 16 vCPUs (AMD EPYC, Intel Xeon)."]}